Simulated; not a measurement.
{"formula": "Zr2IrP", "space_group": "P2_1/m", "property": "Bader charges", "method": {"name": "r²SCAN, with Bader's analysis of the density", "program": "our DFT code", "known_error": "In our tests on over 100 crystals, our DFT code's and VASP's mean charges of an element differed by 0.01 e in the median, and by about 0.3 e at most, in perchlorates, where our DFT code's match a calculation with all the electrons."}, "notes": ["Sites are numbered by element in the order of the structure's list, and are given only where an element's atoms differ by 0.05 e or more.", "A Bader charge is not an oxidation state: in a salt it's usually smaller, and in an alloy it also counts how the atoms share the space.", "Our own script averages the atoms' charges, and gives any maximum of the density on a bond between two like atoms of a non-metal or metalloid to those atoms.", "Electrons between the atoms, as in an electride, count as an atom's unless the density has a maximum there.", "The values leave out spin–orbit coupling."], "values": {"mean_charges_e": {"Zr": 1.69, "Ir": -1.98, "P": -1.4}, "charges_of_unlike_sites_e": {"Zr1": 1.66, "Zr2": 1.71}, "mean_basin_volumes_Å3": {"Zr": 13.8, "Ir": 24.6, "P": 20.5}}, "structure": {"cell": {"a": 5.322, "b": 3.815, "c": 7.6, "beta": 109.48}, "sites": [["Zr", "2e", 0.2076, 0.25, 0.4222], ["Zr", "2e", 0.7265, 0.25, 0.9336], ["Ir", "2e", 0.1334, 0.25, 0.7911], ["P", "2e", 0.6242, 0.25, 0.2954]], "relaxed_in": "r²SCAN", "starting_structure": "a guess, made by putting other elements into another crystal's structure, and relaxing or resizing it with learned potentials"}, "ground_state": {"method": "r²SCAN", "program": "our DFT code", "energy_above_hull_meV_per_atom": 67, "magnetic_order": "none"}, "run_times": {"this_property": ["Our DFT code, r²SCAN single point with Bader charges (8 atoms, 630 k-points): 10 s on 16 vCPUs (AMD EPYC)."]}}